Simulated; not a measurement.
{"material": "I-42d MgSiAs₂(101) on P2₁/c As₂S₃(010)", "family": "junctions of semiconductors and insulators", "design": {"substrate": "As2S3", "film": "MgSiAs2", "fit": 1}, "method": "One abrupt interface between two stoichiometric slabs in vacuum, at 0 K, with the film strained to the substrate. Each crystal was relaxed beforehand in r²SCAN+rVV10 in VASP. The learned potential PET-MAD ranked its faces and endings, and with D3 chose the arrangement, and but for a ferromagnet set the film's thinning and inner displacements and each slab's far face, which DFT holds as they are. r²SCAN+rVV10 in our DFT code (PAW, 480 eV, dipole correction) relaxed up to 6 Å on each side of the interface, and the same atoms of each slab alone, for up to three pairs of endings. The values are those of the pair with the highest work of separation less what its two cuts cost in the potential. Band edges are those of the unstrained bulk crystals in HSE06, plus any spin–orbit shift from r²SCAN in VASP, lined up by the atoms' potentials in each slab's middle, and followed to the interface along any field there.", "check_against_measurements": {"summary": "The valence offsets were compared with published measurements on 103 pairs, whatever face was measured, and the conduction offsets on 40, many of them derived from measured gaps. They were 0.91 and 0.93 eV off (root mean square). Half of the valence offsets were within 0.38 eV, but 19 missed by over 1 eV, and the worst by 3.9 eV. Sorted afterwards, those with a face that is said to be made neutral by a partly filled plane, or with a warning of a field, did no better than predicting no change, and those with a gap of over 6 eV were about 1.2 eV off. The work and the dipole are unchecked. About a fifth of the library was added after this comparison: most of its magnets, ordered alloys and semimetals, every crystal of over 24 atoms, and those with Pr, Nd or a noble gas.", "properties": {"valence offset": {"bar": "missed, with a mean error in a change of 0.92 eV, against a bar of 0.35 and 1.76 for predicting no change", "least_change_taken_as_resolved": "0.95 eV"}, "conduction offset": {"bar": "missed, with a mean error in a change of 0.70 eV, against a bar of 0.35 and 1.42 for predicting no change", "least_change_taken_as_resolved": "0.95 eV"}}}, "warnings": ["Nothing tests whether the two crystals would react, or whether this interface could be grown. Other faces, endings or oxygen contents can give very different values."], "caution": "Some of these results are doubtful; see the notes after them.", "substrate": {"formula": "As2S3", "space_group": "P2_1/c", "lattice_lengths_A": [4.258, 9.609, 12.206], "face": "(010)", "cells_in_the_ending": 1, "outer_planes_before_relaxing": "S₂, As₂S at 0.9 Å, As₂S at 2.0 Å, S₂ at 2.7 Å", "hse06_gap_eV": 2.7, "spin_orbit_coupling_included": true, "bare_ionisation_energy_eV": 6.29, "bare_electron_affinity_eV": 3.59}, "film": {"formula": "MgSiAs2", "space_group": "I-42d", "lattice_lengths_A": [5.901, 5.901, 10.67], "face": "(101)", "cells_in_the_ending": 2, "outer_planes_before_relaxing": "As, Mg₂ at 0.6 Å, As₂ at 1.5 Å, Si₂ at 1.9 Å", "hse06_gap_eV": 1.76, "spin_orbit_coupling_included": true, "bare_ionisation_energy_eV": 5.13, "bare_electron_affinity_eV": 3.38}, "fit": "4 cells of MgSiAs₂(101) on 3 of As₂S₃(010), with [010] along [101], in 146.5 Å² and 280 atoms; the film is strained by +4.8% and −2.8% in the plane and +0.0% along its normal", "values": {"valence_offset_eV": 0.61, "conduction_offset_eV": -0.34, "work_of_separation_J_per_m2": 0.61, "shortest_distance_across_A": 2.46, "interface_dipole_eV": -0.55, "alignment": "straddling (type I), with the lower conduction edge in MgSiAs₂ and the higher valence edge in MgSiAs₂"}, "standard_errors": {}, "definitions": {"valence_offset_eV": "The film's valence edge less the substrate's.", "conduction_offset_eV": "The film's conduction edge less the substrate's.", "work_of_separation_J_per_m2": "The energy to part the interface into two relaxed slabs, with the film still strained.", "shortest_distance_across_A": "The shortest distance between an atom of the substrate and one of the film.", "interface_dipole_eV": "How far joining raises the film's levels against the substrate's, from where a common vacuum level puts them."}, "search": ["the learned potential PET-MAD, with D3's dispersion, relaxed 32 placings of 2 pairs of endings, and has a work of separation of 0.65 J/m² for this one", "As₂S₃ ends, before relaxing and in one cell of its face, in S₂, As₂S at 0.9 Å, As₂S at 2.0 Å, S₂ at 2.7 Å", "MgSiAs₂(101) is made neutral by a partly filled outer plane, and ends, before relaxing and in 2 cells of its face, in As, Mg₂ at 0.6 Å, As₂ at 1.5 Å, Si₂ at 1.9 Å"], "other_endings": ["in the same DFT with MgSiAs₂ ending in Mg, As at 0.6 Å, Mg at 1.3 Å, As₂ at 2.1 Å, which ranks 0.07 J/m² behind: valence offset +1.00 eV, conduction offset +0.05 eV, dipole −0.04 eV and work of separation 0.46 J/m²"], "bonding": "shortest distance across 2.46 Å (As–As, the film's atom first); contacts within 1.17 times their covalent radii and 0.7 Å of both atoms' shortest: As–As 0.7 per nm² at 2.46 Å, Si–As 0.7 per nm² at 2.46 Å, Mg–S 4.8 per nm² at 2.49–2.66 Å, Mg–As 1.4 per nm² at 2.76–3.04 Å", "structure": {"cell_A": [[-0.088, 11.472, 0.0], [-12.773, 0.0, 0.0], [0.0, 0.0, 57.6]], "symbols": "S S As As S S As As S S S S As As S S As As S S S S As As S S As As S S S S As As S S As As S S S S As As S S As As S S S S As As S S As As S S S S As As S S As As S S S S As As S S As As S S S S As As S S As As S S S S As As S S As As S S S S As As S S As As S S S S As As S S As As S S As Mg Mg As As Si Si As As Si Si As As Mg Mg As As Mg Mg As As Si Si As As Si Si As As Mg Mg As As Mg Mg As As Si Si As As Si Si As As Mg Mg As As Mg Mg As As Si Si As As Si Si As As Mg Mg As As Mg Mg As As Si Si As As Si Si As As Mg Mg As As Mg Mg As As Si Si As As Si Si As As Mg Mg As As Mg Mg As As Si Si As As Si Si As As Mg Mg As As Mg Mg As As Si Si As As Si Si As As Mg Mg As As Mg Mg As As Si Si As As Si Si As As Mg Mg As As Mg Mg As As Si Si As As Si Si As As Mg Mg As", "substrate_atoms": 120, "positions_from_the_learned_potential_A": [[-8.41, 9.72, 6.66], [-8.36, 4.65, 6.75], [-6.92, 11.31, 7.33], [-6.85, 3.08, 7.43], [-6.05, 7.18, 7.66], [-8.14, 1.44, 8.38], [-4.77, 8.82, 8.64], [-4.75, 5.61, 8.7], [-6.29, 10.38, 9.28], [-6.23, 4.01, 9.41], [-6.49, 7.48, 11.47], [-6.44, 1.14, 11.65], [-7.96, 5.89, 12.2], [-7.95, 2.69, 12.32], [-4.59, 10.07, 12.46], [-6.67, 4.33, 13.3], [-5.86, 8.43, 13.44], [-5.79, 0.15, 13.57], [-4.35, 6.88, 14.12], [-4.32, 1.75, 14.3], [-8.54, 9.72, 16.27], [-8.51, 4.6, 16.45], [-7.07, 11.32, 17.0], [-7.0, 3.04, 17.12], [-6.19, 7.14, 17.27], [-8.27, 1.4, 18.1], [-4.92, 8.78, 18.25], [-4.9, 5.58, 18.37], [-6.43, 10.33, 18.92], [-6.37, 3.99, 19.1], [-6.35, 7.93, 21.87], [-6.09, 1.4, 22.03], [-7.88, 6.34, 22.05], [-7.75, 2.98, 22.25], [-4.64, 10.21, 24.01], [-6.63, 4.69, 23.2], [-6.19, 8.5, 24.27], [-5.49, 0.54, 25.2], [-4.56, 6.94, 24.88], [-3.9, 2.08, 24.69], [-4.15, 9.72, 6.66], [-4.1, 4.65, 6.75], [-2.66, 11.31, 7.33], [-2.59, 3.08, 7.43], [-1.79, 7.18, 7.66], [-3.88, 1.44, 8.38], [-0.51, 8.82, 8.64], [-0.49, 5.61, 8.7], [-2.03, 10.38, 9.28], [-1.97, 4.01, 9.41], [-2.23, 7.48, 11.47], [-2.18, 1.14, 11.65], [-3.71, 5.89, 12.2], [-3.69, 2.69, 12.32], [-0.33, 10.07, 12.46], [-2.42, 4.33, 13.3], [-1.6, 8.43, 13.44], [-1.53, 0.15, 13.57], [-0.09, 6.88, 14.12], [-0.06, 1.75, 14.3], [-4.29, 9.72, 16.27], [-4.25, 4.6, 16.45], [-2.81, 11.32, 17.0], [-2.74, 3.04, 17.12], [-1.93, 7.14, 17.27], [-4.01, 1.4, 18.1], [-0.66, 8.78, 18.25], [-0.64, 5.58, 18.37], [-2.17, 10.33, 18.92], [-2.11, 3.99, 19.1], [-2.57, 7.75, 21.84], [-2.82, 0.9, 21.52], [-3.69, 5.99, 22.8], [-4.18, 2.52, 22.41], [-0.37, 10.2, 22.24], [-2.02, 4.9, 23.64], [-1.22, 8.51, 23.44], [-1.65, 0.24, 23.35], [-12.29, 7.03, 23.61], [-0.23, 1.96, 23.68], [-12.67, 9.72, 6.66], [-12.62, 4.65, 6.75], [-11.18, 11.31, 7.33], [-11.11, 3.08, 7.43], [-10.3, 7.18, 7.66], [-12.4, 1.44, 8.38], [-9.02, 8.82, 8.64], [-9.0, 5.61, 8.7], [-10.54, 10.38, 9.28], [-10.49, 4.01, 9.41], [-10.75, 7.48, 11.47], [-10.69, 1.14, 11.65], [-12.22, 5.89, 12.2], [-12.2, 2.69, 12.32], [-8.85, 10.07, 12.46], [-10.93, 4.33, 13.3], [-10.12, 8.43, 13.44], [-10.05, 0.15, 13.57], [-8.61, 6.88, 14.12], [-8.58, 1.75, 14.3], [-12.8, 9.72, 16.27], [-12.77, 4.6, 16.45], [-11.33, 11.32, 17.0], [-11.26, 3.04, 17.12], [-10.45, 7.14, 17.27], [-12.53, 1.4, 18.1], [-9.17, 8.78, 18.25], [-9.15, 5.58, 18.37], [-10.68, 10.33, 18.92], [-10.63, 3.99, 19.1], [-10.42, 7.38, 20.76], [-10.47, 1.12, 21.57], [-12.05, 6.14, 21.38], [-12.14, 2.66, 21.6], [-8.58, 10.73, 23.61], [-10.92, 4.38, 22.39], [-10.41, 8.65, 23.62], [-10.11, 0.8, 23.79], [-8.85, 6.94, 24.12], [-8.67, 2.53, 24.3], [-1.99, 1.46, 50.94], [-4.55, 2.0, 50.16], [-10.72, 4.25, 49.88], [-6.98, 0.89, 49.97], [-0.67, 3.42, 49.85], [-8.74, 2.5, 49.37], [-2.21, 5.41, 49.29], [-4.29, 4.23, 48.85], [-10.63, 0.97, 48.7], [-6.29, 5.35, 48.08], [-12.59, 2.17, 47.95], [-7.98, 3.77, 47.48], [-1.68, 0.87, 47.35], [-10.01, 5.18, 46.65], [-3.72, 2.5, 46.78], [-5.57, 0.74, 46.08], [-11.98, 3.54, 46.1], [-7.51, 2.31, 45.4], [-1.15, 5.18, 45.4], [-9.59, 0.93, 44.56], [-3.23, 3.79, 44.56], [-11.46, 2.33, 44.1], [-5.09, 5.2, 44.1], [-7.05, 3.99, 43.46], [-0.64, 1.12, 43.46], [-9.01, 5.2, 42.82], [-2.61, 2.33, 42.82], [-10.87, 3.79, 42.35], [-4.46, 0.92, 42.35], [-0.18, 5.18, 41.52], [-6.54, 2.32, 41.52], [-8.51, 0.72, 40.88], [-2.15, 3.59, 40.88], [-10.5, 2.31, 40.24], [-4.14, 5.18, 40.24], [-12.58, 0.93, 39.4], [-6.22, 3.79, 39.4], [-1.68, 2.33, 38.94], [-8.08, 5.2, 38.94], [-10.05, 3.99, 38.3], [-3.64, 1.12, 38.3], [-12.01, 5.2, 37.66], [-5.6, 2.33, 37.66], [-1.09, 3.79, 37.19], [-7.45, 0.92, 37.19], [-3.17, 5.18, 36.36], [-9.53, 2.32, 36.36], [-11.5, 0.72, 35.71], [-5.14, 3.59, 35.71], [-0.72, 2.31, 35.07], [-7.13, 5.18, 35.07], [-2.8, 0.93, 34.24], [-9.21, 3.79, 34.24], [-4.67, 2.33, 33.78], [-11.08, 5.2, 33.78], [-0.26, 3.99, 33.13], [-6.63, 1.12, 33.13], [-2.22, 5.2, 32.49], [-8.59, 2.33, 32.49], [-4.08, 3.79, 32.03], [-10.44, 0.92, 32.03], [-6.16, 5.18, 31.2], [-12.52, 2.32, 31.2], [-1.68, 0.69, 30.53], [-8.08, 3.58, 30.54], [-3.58, 2.36, 29.84], [-9.97, 5.26, 29.9], [-5.72, 1.01, 29.16], [-12.09, 3.87, 29.37], [-7.57, 2.41, 28.55], [-1.13, 5.21, 28.72], [-3.01, 3.98, 27.79], [-9.55, 1.31, 27.77], [-5.13, 4.98, 27.75], [-11.61, 2.65, 27.46], [-6.79, 3.72, 26.72], [-0.48, 1.1, 26.81], [-9.13, 4.94, 25.72], [-1.66, 3.24, 25.5], [-11.83, 4.4, 25.79], [-2.04, 7.19, 50.94], [-4.59, 7.74, 50.16], [-10.77, 9.98, 49.88], [-7.02, 6.62, 49.97], [-0.72, 9.16, 49.85], [-8.78, 8.23, 49.37], [-2.25, 11.15, 49.29], [-4.34, 9.96, 48.85], [-10.67, 6.71, 48.7], [-6.34, 11.08, 48.08], [-12.64, 7.9, 47.95], [-8.02, 9.5, 47.48], [-1.72, 6.61, 47.35], [-10.05, 10.92, 46.65], [-3.77, 8.24, 46.78], [-5.61, 6.47, 46.08], [-12.02, 9.28, 46.1], [-7.56, 8.04, 45.4], [-1.19, 10.91, 45.4], [-9.63, 6.66, 44.56], [-3.27, 9.53, 44.56], [-11.5, 8.07, 44.1], [-5.14, 10.93, 44.1], [-7.1, 9.72, 43.46], [-0.69, 6.85, 43.46], [-9.06, 10.94, 42.82], [-2.65, 8.07, 42.82], [-10.91, 9.52, 42.35], [-4.5, 6.66, 42.35], [-0.22, 10.92, 41.52], [-6.58, 8.05, 41.52], [-8.56, 6.46, 40.88], [-2.19, 9.33, 40.88], [-10.55, 8.04, 40.24], [-4.18, 10.91, 40.24], [-12.63, 6.66, 39.4], [-6.26, 9.53, 39.4], [-1.72, 8.07, 38.94], [-8.13, 10.93, 38.94], [-10.09, 9.72, 38.3], [-3.68, 6.85, 38.3], [-12.05, 10.94, 37.66], [-5.64, 8.07, 37.66], [-1.13, 9.52, 37.19], [-7.5, 6.66, 37.19], [-3.21, 10.92, 36.36], [-9.58, 8.05, 36.36], [-11.55, 6.46, 35.71], [-5.18, 9.33, 35.71], [-0.77, 8.04, 35.07], [-7.18, 10.91, 35.07], [-2.84, 6.66, 34.24], [-9.25, 9.53, 34.24], [-4.71, 8.07, 33.78], [-11.12, 10.93, 33.78], [-0.31, 9.72, 33.13], [-6.67, 6.85, 33.13], [-2.27, 10.94, 32.49], [-8.63, 8.07, 32.49], [-4.12, 9.52, 32.03], [-10.49, 6.66, 32.03], [-6.2, 10.92, 31.2], [-12.57, 8.05, 31.2], [-1.77, 6.5, 30.57], [-8.17, 9.32, 30.52], [-3.59, 8.2, 29.84], [-10.11, 11.03, 29.78], [-5.63, 6.73, 29.14], [-12.16, 9.5, 29.09], [-7.57, 8.03, 28.61], [-1.14, 11.07, 28.51], [-3.1, 9.85, 27.83], [-9.39, 6.74, 27.82], [-5.15, 11.07, 27.43], [-11.38, 7.99, 27.4], [-6.86, 9.5, 26.91], [-0.29, 6.37, 26.82], [-9.02, 10.76, 26.1], [-3.06, 8.85, 25.46], [-11.33, 9.57, 25.69]], "relaxed_positions_A": [[-8.41, 9.72, 6.66], [-8.36, 4.65, 6.75], [-6.92, 11.31, 7.33], [-6.85, 3.08, 7.43], [-6.05, 7.18, 7.66], [-8.14, 1.44, 8.38], [-4.77, 8.82, 8.64], [-4.75, 5.61, 8.7], [-6.29, 10.38, 9.28], [-6.23, 4.01, 9.41], [-6.49, 7.48, 11.47], [-6.44, 1.14, 11.65], [-7.96, 5.89, 12.2], [-7.95, 2.69, 12.32], [-4.59, 10.07, 12.46], [-6.67, 4.33, 13.3], [-5.86, 8.43, 13.44], [-5.79, 0.15, 13.57], [-4.35, 6.88, 14.12], [-4.32, 1.75, 14.3], [-8.54, 9.72, 16.27], [-8.51, 4.6, 16.45], [-7.07, 11.32, 17.0], [-7.0, 3.04, 17.12], [-6.19, 7.14, 17.27], [-8.27, 1.4, 18.1], [-4.92, 8.78, 18.25], [-4.9, 5.58, 18.37], [-6.43, 10.33, 18.92], [-6.37, 3.99, 19.1], [-6.33, 7.92, 21.85], [-6.11, 1.37, 22.04], [-7.87, 6.33, 22.03], [-7.75, 2.98, 22.22], [-4.62, 10.22, 23.99], [-6.63, 4.68, 23.2], [-6.19, 8.51, 24.22], [-5.49, 0.53, 25.21], [-4.54, 6.95, 24.88], [-3.89, 2.07, 24.69], [-4.15, 9.72, 6.66], [-4.1, 4.65, 6.75], [-2.66, 11.31, 7.33], [-2.59, 3.08, 7.43], [-1.79, 7.18, 7.66], [-3.88, 1.44, 8.38], [-0.51, 8.82, 8.64], [-0.49, 5.61, 8.7], [-2.03, 10.38, 9.28], [-1.97, 4.01, 9.41], [-2.23, 7.48, 11.47], [-2.18, 1.14, 11.65], [-3.71, 5.89, 12.2], [-3.69, 2.69, 12.32], [-0.33, 10.07, 12.46], [-2.42, 4.33, 13.3], [-1.6, 8.43, 13.44], [-1.53, 0.15, 13.57], [-0.09, 6.88, 14.12], [-0.06, 1.75, 14.3], [-4.29, 9.72, 16.27], [-4.25, 4.6, 16.45], [-2.81, 11.32, 17.0], [-2.74, 3.04, 17.12], [-1.93, 7.14, 17.27], [-4.01, 1.4, 18.1], [-0.66, 8.78, 18.25], [-0.64, 5.58, 18.37], [-2.17, 10.33, 18.92], [-2.11, 3.99, 19.1], [-2.56, 7.76, 21.79], [-2.78, 0.92, 21.5], [-3.7, 6.01, 22.8], [-4.19, 2.5, 22.41], [-0.33, 10.23, 22.23], [-2.03, 4.85, 23.57], [-1.21, 8.53, 23.4], [-1.62, 0.25, 23.32], [-12.32, 7.03, 23.6], [-0.2, 1.98, 23.68], [-12.67, 9.72, 6.66], [-12.62, 4.65, 6.75], [-11.18, 11.31, 7.33], [-11.11, 3.08, 7.43], [-10.3, 7.18, 7.66], [-12.4, 1.44, 8.38], [-9.02, 8.82, 8.64], [-9.0, 5.61, 8.7], [-10.54, 10.38, 9.28], [-10.49, 4.01, 9.41], [-10.75, 7.48, 11.47], [-10.69, 1.14, 11.65], [-12.22, 5.89, 12.2], [-12.2, 2.69, 12.32], [-8.85, 10.07, 12.46], [-10.93, 4.33, 13.3], [-10.12, 8.43, 13.44], [-10.05, 0.15, 13.57], [-8.61, 6.88, 14.12], [-8.58, 1.75, 14.3], [-12.8, 9.72, 16.27], [-12.77, 4.6, 16.45], [-11.33, 11.32, 17.0], [-11.26, 3.04, 17.12], [-10.45, 7.14, 17.27], [-12.53, 1.4, 18.1], [-9.17, 8.78, 18.25], [-9.15, 5.58, 18.37], [-10.68, 10.33, 18.92], [-10.63, 3.99, 19.1], [-10.4, 7.4, 20.79], [-10.48, 1.13, 21.53], [-12.02, 6.14, 21.38], [-12.14, 2.69, 21.61], [-8.59, 10.67, 23.6], [-10.93, 4.39, 22.45], [-10.37, 8.65, 23.6], [-10.13, 0.77, 23.75], [-8.83, 6.95, 24.11], [-8.68, 2.49, 24.26], [-1.99, 1.46, 50.94], [-4.55, 2.01, 50.16], [-10.72, 4.26, 49.88], [-6.98, 0.89, 49.97], [-0.67, 3.43, 49.85], [-8.74, 2.5, 49.37], [-2.21, 5.42, 49.29], [-4.29, 4.23, 48.85], [-10.63, 0.98, 48.7], [-6.3, 5.35, 48.08], [-12.59, 2.17, 47.95], [-7.98, 3.77, 47.48], [-1.68, 0.88, 47.35], [-10.01, 5.19, 46.65], [-3.72, 2.51, 46.78], [-5.57, 0.74, 46.08], [-11.98, 3.55, 46.1], [-7.51, 2.32, 45.4], [-1.15, 5.18, 45.4], [-9.59, 0.93, 44.56], [-3.23, 3.8, 44.56], [-11.46, 2.34, 44.1], [-5.09, 5.2, 44.1], [-7.05, 3.99, 43.46], [-0.65, 1.12, 43.46], [-9.02, 5.21, 42.82], [-2.61, 2.34, 42.82], [-10.87, 3.8, 42.35], [-4.46, 0.93, 42.35], [-0.18, 5.19, 41.52], [-6.54, 2.32, 41.52], [-8.51, 0.73, 40.88], [-2.15, 3.6, 40.88], [-10.5, 2.32, 40.24], [-4.14, 5.18, 40.24], [-12.58, 0.93, 39.4], [-6.22, 3.8, 39.4], [-1.68, 2.34, 38.94], [-8.09, 5.2, 38.94], [-10.05, 3.99, 38.3], [-3.64, 1.12, 38.3], [-12.01, 5.21, 37.66], [-5.6, 2.34, 37.66], [-1.09, 3.8, 37.19], [-7.45, 0.93, 37.19], [-3.17, 5.19, 36.36], [-9.53, 2.32, 36.36], [-11.51, 0.73, 35.71], [-5.14, 3.6, 35.71], [-0.72, 2.32, 35.07], [-7.13, 5.18, 35.07], [-2.8, 0.93, 34.24], [-9.21, 3.8, 34.24], [-4.67, 2.34, 33.78], [-11.08, 5.2, 33.78], [-0.26, 3.99, 33.13], [-6.63, 1.12, 33.13], [-2.23, 5.21, 32.49], [-8.59, 2.34, 32.49], [-4.08, 3.8, 32.03], [-10.44, 0.93, 32.03], [-6.16, 5.19, 31.2], [-12.53, 2.32, 31.2], [-1.68, 0.71, 30.53], [-8.09, 3.59, 30.54], [-3.59, 2.36, 29.85], [-9.98, 5.27, 29.9], [-5.73, 1.01, 29.16], [-12.09, 3.87, 29.35], [-7.56, 2.41, 28.56], [-1.13, 5.21, 28.73], [-3.01, 3.98, 27.8], [-9.53, 1.31, 27.76], [-5.15, 4.98, 27.77], [-11.6, 2.64, 27.44], [-6.78, 3.71, 26.72], [-0.47, 1.08, 26.79], [-9.13, 4.97, 25.77], [-1.65, 3.25, 25.51], [-11.85, 4.41, 25.79], [-2.04, 7.2, 50.94], [-4.59, 7.75, 50.16], [-10.77, 9.99, 49.88], [-7.02, 6.63, 49.97], [-0.72, 9.17, 49.85], [-8.78, 8.24, 49.37], [-2.25, 11.15, 49.29], [-4.34, 9.97, 48.85], [-10.67, 6.71, 48.7], [-6.34, 11.09, 48.08], [-12.64, 7.91, 47.95], [-8.03, 9.51, 47.48], [-1.72, 6.61, 47.35], [-10.05, 10.92, 46.65], [-3.77, 8.24, 46.78], [-5.61, 6.48, 46.08], [-12.02, 9.28, 46.1], [-7.56, 8.05, 45.4], [-1.19, 10.92, 45.4], [-9.64, 6.67, 44.56], [-3.27, 9.53, 44.56], [-11.5, 8.07, 44.1], [-5.14, 10.94, 44.1], [-7.1, 9.73, 43.46], [-0.69, 6.86, 43.46], [-9.06, 10.94, 42.82], [-2.65, 8.07, 42.82], [-10.91, 9.53, 42.35], [-4.5, 6.66, 42.35], [-0.22, 10.93, 41.52], [-6.59, 8.06, 41.52], [-8.56, 6.46, 40.88], [-2.19, 9.33, 40.88], [-10.55, 8.05, 40.24], [-4.18, 10.92, 40.24], [-12.63, 6.67, 39.4], [-6.26, 9.53, 39.4], [-1.72, 8.07, 38.94], [-8.13, 10.94, 38.94], [-10.09, 9.73, 38.3], [-3.68, 6.86, 38.3], [-12.05, 10.94, 37.66], [-5.64, 8.07, 37.66], [-1.13, 9.53, 37.19], [-7.5, 6.66, 37.19], [-3.21, 10.93, 36.36], [-9.58, 8.06, 36.36], [-11.55, 6.46, 35.71], [-5.18, 9.33, 35.71], [-0.77, 8.05, 35.07], [-7.18, 10.92, 35.07], [-2.85, 6.67, 34.24], [-9.25, 9.53, 34.24], [-4.71, 8.07, 33.78], [-11.12, 10.94, 33.78], [-0.31, 9.73, 33.13], [-6.67, 6.86, 33.13], [-2.27, 10.94, 32.49], [-8.63, 8.07, 32.49], [-4.12, 9.53, 32.03], [-10.49, 6.66, 32.03], [-6.2, 10.93, 31.2], [-12.57, 8.06, 31.2], [-1.76, 6.51, 30.57], [-8.18, 9.34, 30.51], [-3.58, 8.2, 29.84], [-10.12, 11.04, 29.78], [-5.64, 6.75, 29.12], [-12.18, 9.52, 29.1], [-7.6, 8.03, 28.62], [-1.14, 11.07, 28.52], [-3.09, 9.84, 27.82], [-9.41, 6.75, 27.83], [-5.14, 11.04, 27.44], [-11.4, 8.02, 27.41], [-6.84, 9.46, 26.89], [-0.3, 6.38, 26.83], [-9.0, 10.76, 26.1], [-3.04, 8.86, 25.45], [-11.31, 9.56, 25.68]], "largest_force_eV_per_A": 0.048}, "notes_on_the_results": {"known_limit": "The crystals have begun to react or mix, which the values include, where atoms have lost at least half of their shortest bonds to their own crystal and are bonded to the other: 1 S of As₂S₃ (from As to Mg) and 1 Mg of MgSiAs₂ (from As to S). Where a line on other endings gives only their values, their warnings weren't printed. Such an ending may have a field, charge in its bands, next to no gap or rearranged atoms, as about half of those in a test of junctions did. Our DFT code often warns that a k-mesh, which is shifted off Γ, lacks the crystal's symmetry. For 107 bulk crystals with that warning, the HSE06 gaps were within 0.1 eV of VASP's. Its effect on the slabs is untested.", "warnings": ["Alone, the slab of MgSiAs₂ has states deep in its gap, as a face that isn't fully reconstructed does. Its bare levels, the dipole and the work may therefore be far from a real surface's.", "The interface has rearranged, moving an atom of As in As₂S₃ by 2.1 Å and an atom of Mg in MgSiAs₂ by 1.5 Å. The work includes that, and another search could end elsewhere."]}, "run_times": ["structure search with the learned potential PET-MAD and D3 (280 atoms): 944 s on 16 vCPUs (AMD EPYC).", "r²SCAN+rVV10 potentials and edges of a bulk crystal in our DFT code, 2 runs (8 to 20 atoms): 8 to 14 s each on 16 vCPUs (AMD EPYC, Intel Xeon).", "HSE06 band edges of a bulk crystal in our DFT code, 2 runs (8 to 20 atoms): 16 to 20 s each on 16 vCPUs (AMD EPYC).", "r²SCAN+rVV10 relaxation of a slab in our DFT code, 5 runs (120 to 280 atoms): 127 to 1,079 s each on 16 vCPUs (AMD EPYC, Intel Xeon).", "r²SCAN+rVV10 single point of a slab in our DFT code, 5 runs (120 to 280 atoms): 45 to 459 s each on 16 vCPUs (AMD EPYC, Intel Xeon)."]}